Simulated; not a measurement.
{"formula": "Cs5Au4At", "space_group": "I4/m", "property": "orbital make-up of the electronic states", "method": {"name": "r²SCAN, with Löwdin's projections of the states", "program": "our DFT code", "known_error": "In our tests on 61 crystals, our DFT code and VASP agreed within 0.05 eV on a centre and 1 point on a share nine times in ten, but another choice of orbitals often changes a share by 10 to 60% of itself, and typically moves a centre by 0.1 eV, or by 0.3 for an early metal's d and 0.7 for a metal's p."}, "notes": ["Our DFT code projects the states on free atoms' orbitals, made orthogonal by Löwdin's method, and our own script averages over energy, so counts and shares are approximate.", "A shell's centre is the mean energy of the middle 80% of its filled states, over all its element's atoms, and its marks are the means around their 10% and 90% points. Its count includes its share of the bonds, so a formally empty shell has one too.", "Energies are from the valence-band top, and states are counted down to −12 eV, or −17 for Cs 5p and At 6p. A shell may have gaps between its marks, so its centre is a mean and needn't be a level. Weight in a distant band can pull a mark far out, and the centre too.", "The shares of the highest filled and the lowest empty state are means over any states that are degenerate with them. Those within 0.3 eV can differ, since a flatter band nearby can outweigh that state.", "The empty d shell of Cs isn't projected on, so the other atoms' shares take in part of that weight.", "These states are calculated without spin–orbit coupling, which would split At 6p, Au 5d and Cs 5p.", "The remaining notes are on the crystal's structure and ground state.", "Nearly all the compounds of At from which the hull is built are copies of like elements' compounds, so a missing competing phase is likelier than usual.", "Spin–orbit coupling, left out unless a result names it, is strong in At. In our r²SCAN tests it raised four astatides' formation energies by 0.2 eV per At atom, lowered KAtF₄'s by as much, and narrowed the astatides' gaps by up to 0.9 eV.", "In an intermetallic compound, boride, carbide or silicide of a transition metal, the gap in r²SCAN can be too wide as well as too narrow.", "With spin–orbit coupling a gap in r²SCAN is usually too narrow, so it needn't be nearer the real one than the gap without."], "caution": "Some of these results are doubtful; see the notes after them.", "structure": {"cell": {"a": 11.723, "c": 7.478}, "sites": [["Cs", "2a", 0, 0, 0], ["Cs", "8h", 0.1858, 0.3938, 0], ["Au", "8h", 0.1064, 0.6993, 0], ["At", "2b", 0, 0, 0.5]], "relaxed_in": "r²SCAN", "starting_structure": "a guess, made by putting other elements into another crystal's structure, with its cell estimated from like compounds, by learned potentials and a fit to DFT's volumes"}, "values": {"filled_shells": {"Cs 5p": {"electrons_per_atom": 6.0, "centre_eV": -7.64, "lower_mark_eV": -7.8, "upper_mark_eV": -7.6}, "Au 5d": {"electrons_per_atom": 10.0, "centre_eV": -1.16, "lower_mark_eV": -1.2, "upper_mark_eV": -1.1}, "At 6p": {"electrons_per_atom": 5.7, "centre_eV": -0.87, "lower_mark_eV": -1.2, "upper_mark_eV": -0.5}}, "shares_within_0.3_eV_of_the_valence_band_top_percent": {"At 6p": 4, "Au 5d": 1, "the rest": 94}, "shares_within_0.3_eV_of_the_conduction_band_bottom_percent": {"At 6p": 2, "the rest": 98}, "shares_of_the_highest_filled_state_percent": {"the rest": 100}, "shares_of_the_lowest_empty_state_percent": {"At 6p": 5, "the rest": 95}}, "ground_state": {"method": "r²SCAN", "program": "our DFT code", "energy_above_hull_meV_per_atom": 63, "magnetic_order": "none"}, "notes_on_the_results": {"notes": ["The highest energy at which Cs 5p holds most of the states is −7.50 eV, and the next band begins 6.20 eV above that.", "The rest of the states lies in shells that aren't named, such as most elements' outer s, or in no orbital, as between the atoms. At the valence-band top and conduction-band bottom it is so large that the named shells are a poor description. Most metals' empty p shells aren't projected on, so their neighbours' counts and shares take in part of that weight."]}, "run_times": {"this_property": ["Our DFT code, r²SCAN single point with density of states (10 atoms, 4×4×4 k-mesh, 9×9×9 k-mesh for the density of states): 64 s on 16 vCPUs (Intel Xeon)."]}}